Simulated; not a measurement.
{"material": "amorphous Si₅₆Mg₂₅Sc₁₉ oxide", "family": "silicate, aluminate and oxynitride glasses", "design": {"Al": 0, "Mg": 25, "Sr": 0, "La": 0, "Y": 0, "Sc": 19, "Ta": 0, "Ti": 0, "nitrogen": 0}, "nominal_atomic_percent": {"Si": 21.09, "Mg": 9.42, "Sc": 7.16, "O": 62.34}, "method": "One small cell of this glass, which a learned potential quenched from the melt. r²SCAN in the DFT code relaxed the atoms without spin, in a cell whose volume the potential had set, and HSE06 was run on the result. A gap lies between a cell's highest filled and lowest empty levels at Γ, so tail and defect states count. The formation energy is from the elements' crystals and O₂ and N₂ molecules, with no correction. The quench is many orders of magnitude faster than any real melt's, and the glass has no hydrogen or pores, so a deposited film may be denser or lighter. This composition may crystallise or unmix when it is really melted.", "check_against_measurements": "None of these values has been checked against measurements.", "atoms_in_the_cell": {"Mg": 8, "O": 51, "Sc": 6, "Si": 17}, "shows_crystalline_order": false, "formation_energy_ev_per_atom": -3.057, "r2scan_gap_ev": 3.857, "hse06_gap_ev": 5.281, "relaxation": {"converged": true, "steps": 7, "energy_change_ev": -0.108, "largest_force_left_ev_per_angstrom": 0.028}, "structure_from_the_learned_potential": {"cubic_cell_side_angstrom": 10.276, "positions_angstrom": {"Mg": [[8.25, 5.229, 1.297], [6.162, 2.144, 0.426], [1.107, 1.511, 6.514], [3.072, 5.708, 8.138], [0.367, 6.777, 9.953], [5.416, 10.143, 3.298], [3.146, 1.648, 3.402], [3.419, 1.891, 9.167]], "O": [[8.9, 8.662, 6.311], [3.182, 4.935, 2.245], [7.458, 10.22, 7.959], [8.437, 6.694, 2.591], [1.711, 10.097, 2.158], [9.139, 6.096, 6.919], [5.087, 10.148, 6.845], [2.428, 0.063, 6.872], [3.881, 6.113, 9.904], [9.639, 2.491, 4.159], [10.076, 3.238, 7.09], [2.403, 6.981, 3.729], [0.273, 7.784, 8.218], [6.421, 6.062, 0.684], [7.979, 2.117, 10.146], [4.521, 2.99, 4.265], [4.641, 4.258, 7.301], [9.502, 9.185, 2.606], [0.873, 7.492, 5.697], [7.398, 4.495, 7.6], [7.127, 9.179, 3.184], [0.408, 8.918, 0.19], [3.325, 3.322, 0.162], [6.633, 1.464, 3.427], [2.863, 7.972, 8.66], [7.229, 7.013, 8.58], [0.984, 4.768, 3.759], [5.804, 3.733, 9.571], [1.087, 6.016, 1.392], [9.758, 1.018, 1.383], [6.416, 2.251, 7.248], [2.564, 0.324, 9.96], [7.061, 3.732, 4.64], [10.166, 0.309, 7.601], [8.424, 0.872, 5.683], [1.853, 2.526, 4.941], [3.508, 8.173, 5.816], [3.895, 0.158, 4.552], [3.374, 8.445, 1.004], [9.027, 5.576, 9.641], [1.591, 2.593, 2.437], [1.341, 4.94, 8.876], [7.725, 8.365, 0.689], [0.416, 2.636, 9.671], [9.561, 3.697, 1.4], [2.766, 5.659, 6.089], [5.985, 3.513, 2.043], [4.19, 0.613, 1.886], [5.393, 8.284, 9.732], [5.255, 1.078, 9.215], [2.238, 2.776, 7.685]], "Sc": [[8.33, 2.998, 5.934], [1.414, 9.449, 8.618], [4.716, 4.701, 0.84], [3.366, 3.728, 5.813], [8.466, 0.674, 3.627], [1.625, 3.95, 0.852]], "Si": [[2.402, 7.083, 5.353], [8.235, 5.778, 8.249], [0.859, 3.498, 8.294], [0.812, 3.13, 3.76], [8.739, 10.144, 6.958], [3.022, 10.036, 1.145], [0.246, 9.838, 1.481], [9.395, 2.386, 0.485], [8.122, 8.21, 2.307], [9.946, 7.501, 6.765], [3.708, 9.79, 6.025], [6.045, 3.016, 3.612], [3.875, 7.734, 9.895], [5.998, 3.703, 7.993], [1.908, 5.776, 2.782], [6.031, 0.719, 7.862], [6.712, 7.402, 10.092]]}}, "structure_relaxed_by_dft": {"cubic_cell_side_angstrom": 10.276, "positions_angstrom": {"Mg": [[8.277, 5.234, 1.326], [6.212, 2.158, 0.371], [1.128, 1.52, 6.52], [3.045, 5.766, 8.136], [0.315, 6.791, 9.977], [5.411, 10.1, 3.29], [3.143, 1.614, 3.399], [3.416, 1.885, 9.176]], "O": [[8.888, 8.67, 6.305], [3.163, 4.97, 2.218], [7.475, 10.247, 7.951], [8.459, 6.693, 2.623], [1.698, 10.096, 2.173], [9.118, 6.11, 6.929], [5.105, 10.144, 6.832], [2.454, 0.072, 6.885], [3.879, 6.106, 9.901], [9.664, 2.488, 4.163], [10.075, 3.225, 7.114], [2.375, 7.004, 3.727], [0.243, 7.798, 8.237], [6.426, 6.061, 0.724], [8.018, 2.127, 10.084], [4.526, 2.981, 4.24], [4.65, 4.25, 7.263], [9.494, 9.203, 2.621], [0.867, 7.498, 5.726], [7.399, 4.497, 7.583], [7.144, 9.175, 3.203], [0.4, 8.927, 0.196], [3.335, 3.312, 0.182], [6.618, 1.426, 3.394], [2.871, 7.972, 8.654], [7.199, 7.009, 8.597], [0.999, 4.762, 3.751], [5.8, 3.743, 9.544], [1.052, 6.024, 1.392], [9.749, 1.027, 1.381], [6.423, 2.26, 7.226], [2.555, 0.309, 9.972], [7.074, 3.689, 4.617], [10.174, 0.308, 7.571], [8.413, 0.89, 5.674], [1.879, 2.536, 4.953], [3.496, 8.174, 5.815], [3.902, 0.146, 4.555], [3.333, 8.419, 1.006], [9.006, 5.567, 9.639], [1.623, 2.582, 2.452], [1.345, 4.947, 8.878], [7.72, 8.35, 0.716], [0.449, 2.633, 9.681], [9.569, 3.692, 1.406], [2.758, 5.674, 6.085], [5.993, 3.479, 2.029], [4.174, 0.566, 1.899], [5.382, 8.282, 9.785], [5.259, 1.087, 9.196], [2.242, 2.767, 7.7]], "Sc": [[8.348, 3.033, 5.937], [1.404, 9.44, 8.616], [4.73, 4.712, 0.84], [3.398, 3.762, 5.777], [8.441, 0.654, 3.613], [1.648, 3.95, 0.873]], "Si": [[2.384, 7.091, 5.346], [8.211, 5.787, 8.257], [0.87, 3.504, 8.307], [0.835, 3.128, 3.76], [8.742, 10.155, 6.942], [3.0, 10.009, 1.156], [0.232, 9.848, 1.487], [9.411, 2.395, 0.468], [8.13, 8.193, 2.323], [9.923, 7.505, 6.778], [3.716, 9.788, 6.03], [6.049, 2.987, 3.588], [3.867, 7.724, 9.905], [6.004, 3.71, 7.974], [1.883, 5.801, 2.769], [6.043, 0.724, 7.844], [6.702, 7.395, 10.121]]}}, "run_times": ["a learned potential's quench at 7 K/ps in LAMMPS, 4 melts to a run, 4 runs (398 to 401 atoms): 4,043 to 4,863 s each on 4 vCPUs (AMD EPYC).", "a learned potential's quench of 6 small cells in LAMMPS (80 atoms): 360 s on 4 vCPUs (AMD EPYC).", "r²SCAN relaxation, 6 runs (80 to 82 atoms): 22 to 75 s each on 16 vCPUs (AMD EPYC, Intel Xeon).", "r²SCAN single point, 6 runs (80 to 82 atoms): 11 to 32 s each on 16 vCPUs (AMD EPYC, Intel Xeon).", "HSE06 single point, 6 runs (80 to 82 atoms): 23 to 55 s each on 16 vCPUs (Intel Xeon)."]}